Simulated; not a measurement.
{"property": "nucleation of a metal on a surface: a small cluster, flat against heaped", "metal": "Mg", "atoms": 3, "substrate": "Ir(111)", "series": ["Mg clusters on Ir(111), by the number of atoms", "Clusters of 3 atoms on Ir(111), by the metal", "Clusters of 3 Mg atoms, by the substrate"], "slab": "The slab was cut from the bulk crystal, and its lowest 32 atoms are held. Its cell has 64 atoms.", "method": "Plane-wave PAW DFT, with a dipole correction, a 3×3 k-mesh and 0.15 eV of Gaussian smearing, from which the energies are extrapolated to none. r²SCAN+rVV10 (cutoff 570 eV) chose the structures. RPBE (420 eV) and PBEsol (420 eV) relaxed those again wherever they give a value, with no wider search. Each of these has its own lattice constant. In the DFT code each final energy had a search for lower electronic states with collinear spins, which doesn't try every magnetic order. There is no spin–orbit, zero-point or thermal term, and no vibrations were calculated. The free atom is in each method's lowest state, which needn't be the real atom's.", "search": "The learned potentials PET-MAD-S v1.6.0 and PET-OMat-S v1.0.0 (with D3) relaxed 200 random, grown and altered starts, and any that split or came within 4.3 Å of its periodic image was dropped. r²SCAN+rVV10 at 450 eV on a 2×2 k-mesh shifted off Γ began to relax 10 of their low structures, and went on with 6, of which 1 had the full settings. A potential also chose some of the relaxations' steps, but every structure here ends on DFT's own forces (at most 0.06 eV/Å, or 0.08 in the other relaxed methods).", "definitions": "A cluster is heaped if an atom sits on top of others, or stands over 1.2 Å above one and clearly further from the slab, so an upright one counts. Any other is called flat, and can be tilted, puckered or even three-dimensional. Either may be a saddle. One under which a bond of the slab has parted counts apart, as reacted. Reactions, alloying and defects weren't searched for. But for their difference, the energies are of the lower of flat and heaped, and a positive binding is a gain.", "known_errors": "This method missed our own marks against measurements. In r²SCAN+rVV10, dimers' binding on metals had a median error of 47% (0.09 eV; always guessing the measured median gives 34%), too strong in 6 of 14, with the right sign in 10 of 11 changes over 0.1 eV. Lone atoms' binding, nearly all on metals, had a median error of 26% (0.53 eV; always guessing the measured median gives 15%), too strong in 21 of 26, with the right sign in 48 of 62 changes over 0.1 eV. Whether the flat cluster of six is the lower gave the observed wetting in 50 of 59 pairs, and wrongly said 'wets' in 9 and 'does not wet' in 0, while guessing that metals alone are wetted gets 50. No nitride, silica or passivated face was among these. A search of twice the effort from another seed, on 25 random pairs of this sort, ended over 0.1 eV lower for 8 of 129 structures and as much higher for 1 (by at most 1.2 eV, or 11% of that one's binding against free atoms). It found 6 forms that the first hadn't, and missed 3. With a denser mesh (and a metal one layer thicker) or a wider sheet, the binding per atom of 12 clusters of four against free atoms moved by at most 0.09 eV (2%). Heaped less flat moved by at most 0.11 eV (10% of its mean size), but for one case whose new search missed the lowest heap, by 2.0 eV.", "energies_eV": {"binding per atom, against lone adatoms": {"r²SCAN+rVV10": -0.08, "RPBE": -0.04, "PBEsol": -0.1}, "binding of the last atom, against a lone adatom": {"r²SCAN+rVV10": -0.05, "RPBE": 0.02, "PBEsol": -0.08}, "energy per atom over the bulk metal": {"r²SCAN+rVV10": -1.1, "RPBE": -0.82, "PBEsol": -1.0}, "binding per atom, against free atoms": {"r²SCAN+rVV10": 2.91, "RPBE": 2.15, "PBEsol": 2.72}}, "agreement_on_the_sign": {"binding per atom, against lone adatoms": "too close to tell, as a value is within 0.04 eV of zero"}, "forms_not_found": {"heaped": "Of the heaped structures that r²SCAN+rVV10 followed, 2 became flat."}, "structures_in_r²SCAN+rVV10": {"surface_cell_ang": [[10.84, 0.0], [5.42, 9.39]], "flat": {"shape": "planar", "raised_atoms": 0, "distances_between_neighbours_ang": [3.06, 3.07, 3.07], "each_atom's_nearest_in_the_slab_ang": ["Ir 2.58, Ir 2.70, Ir 2.70", "Ir 2.58, Ir 2.70, Ir 2.70", "Ir 2.58, Ir 2.70, Ir 2.70"], "heights_over_the_clean_slab's_highest_atom_but_H_ang": [2.16, 2.16, 2.16], "largest_move_of_a_slab_atom_but_H_ang": 0.08, "bader_charge_e": 3.74, "atoms'_Hirshfeld_moments_muB": [0.0, 0.0, 0.0], "moment_of_the_cell_muB": 0.0, "work_function_eV": 3.83, "binding_within_the_cluster_lifted_off_and_frozen_eV": 0.59, "binding_of_that_frozen_cluster_to_the_slab_eV": 8.15, "distance_to_its_periodic_image_ang": 7.8, "atoms_from_its_middle_ang": ["Mg 1.53 0.89 0.00", "Mg 0.00 -1.77 0.00", "Mg -1.53 0.89 0.00"], "nearest_slab_atoms_ang": ["Ir -2.76 1.60 -2.15", "Ir 0.00 -3.19 -2.15", "Ir 2.76 1.60 -2.15", "Ir -1.39 -0.80 -2.10", "Ir 0.00 1.61 -2.10", "Ir 1.39 -0.81 -2.10"]}}, "lone_adatom": {"binding_against_the_free_atom_eV": {"r²SCAN+rVV10": 2.99, "RPBE": 2.19, "PBEsol": 2.82}, "in_r²SCAN+rVV10": {"each_atom's_nearest_in_the_slab_ang": ["Ir 2.61, Ir 2.61, Ir 2.61"], "heights_over_the_clean_slab's_highest_atom_but_H_ang": [2.06], "largest_move_of_a_slab_atom_but_H_ang": 0.07, "bader_charge_e": 1.41, "atoms'_Hirshfeld_moments_muB": [0.0], "moment_of_the_cell_muB": 0.0, "work_function_eV": 4.38}}, "free_atom's_unpaired_electrons": {"r²SCAN+rVV10": 0.0, "RPBE": 0.0, "PBEsol": 0.0}, "bulk_metal_cohesive_energy_eV": {"r²SCAN+rVV10": 1.82, "RPBE": 1.33, "PBEsol": 1.72}, "clean_slab_in_r²SCAN+rVV10": {"work_function_eV": 5.57}, "other_runs": "Those of the lone adatom, the clean slab and the other references are in this pair's record of two atoms, and each smaller cluster's in its own.", "run_times": ["search for a cluster's structures on the learned potential PET-MAD-S v1.6.0 (67 atoms): 456 s on 8 vCPUs (AMD EPYC).", "search for a cluster's structures on the learned potential PET-OMat-S v1.0.0 (67 atoms): 232 s on 8 vCPUs (AMD EPYC).", "r²SCAN+rVV10 points of a first look at a cluster (first steps chosen on PET-MAD-S v1.6.0, corrected to them), in the DFT code, 4 runs (67 atoms): 18 to 21 s each on one H100.", "r²SCAN+rVV10 points of a first look at a cluster (first steps chosen on PET-OMat-S v1.0.0, corrected to them), in the DFT code, 6 runs (67 atoms): 15 to 25 s each on one H100.", "r²SCAN+rVV10 points that relax a cluster (first steps chosen on PET-OMat-S v1.0.0, corrected to them), in the DFT code, 2 runs (67 atoms): 42 to 43 s each on one H100.", "r²SCAN+rVV10 points that relax a cluster, with the search for lower states (first steps chosen on PET-MAD-S v1.6.0, corrected to them), in the DFT code (67 atoms): 57 s on one H100.", "RPBE points that relax a cluster, with the search for lower states (first steps chosen on PET-MAD-S v1.6.0, corrected to them), in the DFT code (67 atoms): 28 s on one H100.", "PBEsol points that relax a cluster, with the search for lower states (first steps chosen on PET-MAD-S v1.6.0, corrected to them), in the DFT code (67 atoms): 27 s on one H100.", "r²SCAN+rVV10 single points of a cluster lifted off its slab, with the search for lower states, in the DFT code (3 atoms): 10 s on one H100."]}